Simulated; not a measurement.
{"formula": "FrAgAu2S2", "space_group": "C2/m", "property": "band gap", "method": {"name": "HSE06, without phonons or spin–orbit coupling, but for the values that name the coupling", "program": "dft", "known_error": "In our tests on 80 compounds of Cu or Ag, HSE06 missed the measured gap by 0.35 eV on average, and was usually too narrow."}, "notes": ["The change that spin–orbit coupling makes to the gap is from HSE06 made self-consistent with it.", "Coordinates of k are in the reciprocal axes of the conventional cell.", "The remaining notes are on the crystal's structure and ground state.", "Nearly all the compounds of Fr from which the hull is built are copies of like elements' compounds, so a missing competing phase is likelier than usual."], "values": {"band_gap_eV": 2.34, "gap_type": "indirect", "valence_top_at": "zone-boundary point k = (0, 0, 0.5)", "conduction_bottom_at": "zone-boundary point k = (1, 0, 0)", "least_direct_gap_eV": 2.51, "least_direct_gap_at": "zone-boundary point k = (0, 0, 0.5)", "band_gap_with_spin_orbit_eV": 2.23, "least_direct_gap_with_spin_orbit_eV": 2.4}, "structure": {"cell": {"a": 10.248, "b": 6.426, "c": 5.236, "beta": 94.09}, "sites": [["Fr", "2a", 0, 0, 0], ["Ag", "2d", 0, 0.5, 0.5], ["Au", "4f", 0.25, 0.25, 0.5], ["S", "4i", 0.3297, 0, 0.7921]], "relaxed_in": "r²SCAN+rVV10", "starting_structure": "a guess, made by putting other elements into another crystal's structure, with its cell estimated from like compounds, by learned potentials and a fit to DFT's volumes"}, "ground_state": {"method": "r²SCAN+rVV10", "program": "dft", "energy_above_hull_meV_per_atom": 0, "band_gap_eV": 1.79, "band_gap_with_spin_orbit_eV": 1.68, "magnetic_order": "none"}, "run_times": {"this_property": ["HSE06 single point with band energies, 2 runs (6 atoms): 5 s (36 k-points, bands at 1 k-point) and 18 s (50 k-points, bands at 4 k-points) on 16 vCPUs.", "HSE06+SOC single point with band energies (6 atoms, 36 k-points, bands at 1 k-point): 6.3 min on 32 vCPUs (Intel Xeon).", "Together these used 3.4 vCPU-hours."]}}